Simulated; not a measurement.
{"series": "Adsorption of NHx on fluorinated rutile GeO₂(110), with 5.6 terminal F and 5.6 bridging F per nm²", "what_changes": "the number of H", "about": "These values are gathered from the members' own records, and the series may have further members that aren't given here. A pair of members is compared in the methods that have both. The methods disagree on it if two put it in opposite orders, each by more than any stated margin, and it's otherwise too close to tell if one is within that margin. Signs are counted likewise. A percentage is null where the mean size is within the margin. Agreement between methods doesn't show that they're right.", "quantities": [{"quantity": "adsorption energy, in eV", "methods_and_checks": ["Plane-wave PAW DFT, with one adsorbate in a periodic slab's cell. A learned potential proposed the poses, r²SCAN+rVV10 relaxed the best, and the other functionals took its lowest structure, which they relaxed again on metals and left as it was elsewhere, so another form may be lower in them. Each value is for the lowest structure found in which the adsorbate stays whole, counted from the clean slab and the free adsorbate, and is negative for binding. A member that reacted in every start, or in effect in its lowest structure, is missing. Reactions weren't searched for and no barrier was calculated, so a member with no remark on a lower product may be only metastable too. Members can also differ in their cell, as each one's coverage shows, and unlike surfaces in their slab's thickness and in how fully they're ended."], "members": [{"member": "N", "note": "0.9 per nm²; no bond to the surface; the search also met a lower product of a reaction, at -0.39 eV in r²SCAN+rVV10; its class is unchecked against measurements", "r²SCAN+rVV10": -0.09, "rev-vdW-DF2": -0.08, "RPBE-D3": -0.07, "HSE06-D3": -0.07, "ωB97M-V": -0.08}, {"member": "NH2", "note": "0.9 per nm²; no bond to the surface; its class is unchecked against measurements", "r²SCAN+rVV10": -0.3, "rev-vdW-DF2": -0.26, "RPBE-D3": -0.22, "HSE06-D3": -0.27, "ωB97M-V": -0.29}, {"member": "NH3", "note": "0.9 per nm²; hydrogen-bonded; its class is unchecked against measurements", "r²SCAN+rVV10": -0.38, "rev-vdW-DF2": -0.38, "RPBE-D3": -0.33, "HSE06-D3": -0.33, "ωB97M-V": -0.34}], "agreement": {"margin": 0.05, "all methods": {"on_each_member's_sign": {"agree": 3, "disagree": 0}, "on_each_pair's_order": {"agree": 2, "disagree": 0, "too_close_to_tell": 1}}, "rev-vdW-DF2 against r²SCAN+rVV10": {"on_each_member's_sign": {"agree": 3, "disagree": 0}, "on_each_pair's_order": {"agree": 3, "disagree": 0}, "mean_difference": 0.0167, "mean_absolute_difference_as_percent_of_the_mean_size": 6.5, "mean_absolute_difference_in_changes_between_members_as_percent_of_their_mean_size": 13.8}, "RPBE-D3 against r²SCAN+rVV10": {"on_each_member's_sign": {"agree": 3, "disagree": 0}, "on_each_pair's_order": {"agree": 3, "disagree": 0}, "mean_difference": 0.05, "mean_absolute_difference_as_percent_of_the_mean_size": 19.5, "mean_absolute_difference_in_changes_between_members_as_percent_of_their_mean_size": 20.7}, "HSE06-D3 against r²SCAN+rVV10": {"on_each_member's_sign": {"agree": 3, "disagree": 0}, "on_each_pair's_order": {"agree": 3, "disagree": 0}, "mean_difference": 0.0333, "mean_absolute_difference_as_percent_of_the_mean_size": 13.0, "mean_absolute_difference_in_changes_between_members_as_percent_of_their_mean_size": 10.3}, "ωB97M-V against r²SCAN+rVV10": {"on_each_member's_sign": {"agree": 3, "disagree": 0}, "on_each_pair's_order": {"agree": 2, "disagree": 0, "too_close_to_tell": 1}, "mean_difference": 0.02, "mean_absolute_difference_as_percent_of_the_mean_size": 7.8, "mean_absolute_difference_in_changes_between_members_as_percent_of_their_mean_size": 10.3}}}]}